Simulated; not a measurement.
{"formula": "Mn2WSe4", "space_group": "P1", "property": "band gap", "method": {"name": "HSE06, without phonons or spin–orbit coupling", "program": "dft", "known_error": "In our tests on 44 magnetic insulators of 3d metals, HSE06 missed the measured gap, mostly an edge of absorption, by 0.7 eV on average, and was usually too wide."}, "notes": ["Whether the gap is direct is judged in the zone of the magnetic cell, which is twice as large as the crystal's primitive cell and folds its bands.", "HSE06 with spin–orbit coupling isn't set up here for magnets.", "Spin–orbit coupling, which is left out, may change this gap.", "The remaining notes are on the crystal's structure and ground state.", "Without a U, r²SCAN can turn an insulating sulfide or selenide with moments into a metal, as r²SCAN did GaV₄S₈ in our tests, though most such metals had no gap in HSE06 either.", "r²SCAN can give a metal moments that are too large, or that the real one lacks, and can choose the wrong order."], "caution": "Some of these results are doubtful; see the notes after them.", "values": {"band_gap_eV": 0.12, "gap_type": "direct", "least_direct_gap_eV": 0.12, "band_gap_with_spin_orbit_eV": null}, "structure": {"cell": {"a": 6.635, "b": 6.752, "c": 6.89, "alpha": 93.03, "beta": 92.02, "gamma": 94.26}, "sites": [["W", "1a", 0, 0, 0], ["W", "1a", 0.3007, 0.8087, 0.8709], ["Mn", "1a", 0.1019, 0.4368, 0.8191], ["Mn", "1a", 0.1435, 0.6932, 0.204], ["Mn", "1a", 0.7529, 0.6444, 0.9686], ["Mn", "1a", 0.9484, 0.7898, 0.6232], ["Se", "1a", 0.1716, 0.0956, 0.6804], ["Se", "1a", 0.2639, 0.6111, 0.5491], ["Se", "1a", 0.3337, 0.0119, 0.1944], ["Se", "1a", 0.4065, 0.5049, 0.0445], ["Se", "1a", 0.6727, 0.9599, 0.7915], ["Se", "1a", 0.7755, 0.4639, 0.6478], ["Se", "1a", 0.8236, 0.8523, 0.2816], ["Se", "1a", 0.9323, 0.3676, 0.1273]], "relaxed_in": "r²SCAN", "starting_structure": "a guess, made by putting other elements into a known structure and scaling its cell"}, "ground_state": {"method": "r²SCAN", "program": "dft", "energy_above_hull_meV_per_atom": 258, "band_gap_eV": 0.0, "band_gap_with_spin_orbit_eV": 0.0, "magnetic_order": "antiferromagnetic"}, "notes_on_the_results": {"notes": ["HSE06's state is the lower of two that were found with the d or f orbitals filled differently, by 3 meV per atom.", "HSE06 can hold up moments and open a false gap in a compound of a 4d or 5d metal that is really a metal, as many ruthenates and molybdates are.", "The remaining notes are on the crystal's structure and ground state.", "Against the structure on which the magnetic orders were first compared, the lowest one's relaxation strains the crystal by up to 1.4% and shifts atoms by up to 0.10 Å."]}, "run_times": {"this_property": ["HSE06 single point with band energies, 3 runs (28 atoms, 18 k-points, spin-polarised): from 3.5 min to 3.9 min (both of those: bands at 10 k-points) on 32 vCPUs (AMD EPYC), summing to 11 min.", "PBEsol+U single point, 7 runs (28 atoms, 9 k-points, spin-polarised): 19 to 30 s each on 4 vCPUs (AMD EPYC), summing to 3.1 min.", "PBEsol+U search for the lowest filling of the orbitals (28 atoms, 9 k-points, spin-polarised, light settings): 3.2 min on 16 vCPUs (AMD EPYC).", "Together these used 6.9 vCPU-hours."]}}